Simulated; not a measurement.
{"series": "Diffusion of La along the Σ11 (113)[1-10] symmetric tilt boundary of metals", "what_changes": "the host", "about": "These values are gathered from the members' own records, and the series may have further members that aren't given here. A pair of members is compared in the methods that have both. The methods disagree on it if two put it in opposite orders, each by more than any stated margin, and it's otherwise too close to tell if one is within that margin. Signs are counted likewise. A percentage is null where the mean size is within the margin. Agreement between methods doesn't show that they're right.", "quantities": [{"quantity": "activation energy in the easiest direction, in eV", "methods_and_checks": ["r²SCAN forms and saddles in the DFT code, from a learned potential's search, with the other methods as single points on those structures, scaled to their own lattices. They're at 0 K, with one defect in a small periodic cell. Each activation energy counts from the lowest state in its own cell, so a boundary that binds the mover can have a higher one than the crystal and still carry more. H, B, C, N and O were made to travel only as interstitials. This sort missed its lab check, of activation energies in metals. Differences between guests in one metal were off by 0.41 eV, or 148% of their measured size. Differences between metals' self-diffusion were off by 0.50 eV, or 54% of their measured size. Most guests' measurements are of the triple product, which includes segregation, and were compared with the route's top over the guest in the perfect crystal. The median of three of our higher-energy boundaries stood for a polycrystal. Each was taken in its easiest direction, though a real polycrystal needs the harder ones too."], "members": [{"member": "Cu (fcc)", "r²SCAN": 2.22, "PBEsol": 2.26, "RPBE": 1.93}, {"member": "Rh (fcc)", "r²SCAN": 3.14, "PBEsol": 3.18, "RPBE": 2.91}, {"member": "Ir (fcc)", "r²SCAN": 4.51, "PBEsol": 4.4, "RPBE": 4.15}], "agreement": {"margin": 0.05, "all methods": {"on_each_member's_sign": {"agree": 3, "disagree": 0}, "on_each_pair's_order": {"agree": 3, "disagree": 0}}, "PBEsol against r²SCAN": {"on_each_member's_sign": {"agree": 3, "disagree": 0}, "on_each_pair's_order": {"agree": 3, "disagree": 0}, "mean_difference": -0.01, "mean_absolute_difference_as_percent_of_the_mean_size": 1.9, "mean_absolute_difference_in_changes_between_members_as_percent_of_their_mean_size": 6.6}, "RPBE against r²SCAN": {"on_each_member's_sign": {"agree": 3, "disagree": 0}, "on_each_pair's_order": {"agree": 3, "disagree": 0}, "mean_difference": -0.293, "mean_absolute_difference_as_percent_of_the_mean_size": 8.9, "mean_absolute_difference_in_changes_between_members_as_percent_of_their_mean_size": 5.7}}}, {"quantity": "segregation energy of the lowest state, in eV (negative where it's bound)", "methods_and_checks": ["r²SCAN forms and saddles in the DFT code, from a learned potential's search, with the other methods as single points on those structures, scaled to their own lattices. They're at 0 K, with one defect in a small periodic cell. Each activation energy counts from the lowest state in its own cell, so a boundary that binds the mover can have a higher one than the crystal and still carry more. H, B, C, N and O were made to travel only as interstitials. This sort missed its lab check, of activation energies in metals. Differences between guests in one metal were off by 0.41 eV, or 148% of their measured size. Differences between metals' self-diffusion were off by 0.50 eV, or 54% of their measured size. Most guests' measurements are of the triple product, which includes segregation, and were compared with the route's top over the guest in the perfect crystal. The median of three of our higher-energy boundaries stood for a polycrystal. Each was taken in its easiest direction, though a real polycrystal needs the harder ones too."], "members": [{"member": "Cu (fcc)", "r²SCAN": -1.94, "PBEsol": -1.96, "RPBE": -1.71}, {"member": "Rh (fcc)", "r²SCAN": -1.76, "PBEsol": -1.56, "RPBE": -1.59}, {"member": "Ir (fcc)", "r²SCAN": -3.05, "PBEsol": -2.66, "RPBE": -2.73}], "agreement": {"margin": 0.05, "all methods": {"on_each_member's_sign": {"agree": 3, "disagree": 0}, "on_each_pair's_order": {"agree": 3, "disagree": 0}}, "PBEsol against r²SCAN": {"on_each_member's_sign": {"agree": 3, "disagree": 0}, "on_each_pair's_order": {"agree": 3, "disagree": 0}, "mean_difference": 0.19, "mean_absolute_difference_as_percent_of_the_mean_size": 9.0, "mean_absolute_difference_in_changes_between_members_as_percent_of_their_mean_size": 31.8}, "RPBE against r²SCAN": {"on_each_member's_sign": {"agree": 3, "disagree": 0}, "on_each_pair's_order": {"agree": 3, "disagree": 0}, "mean_difference": 0.24, "mean_absolute_difference_as_percent_of_the_mean_size": 10.7, "mean_absolute_difference_in_changes_between_members_as_percent_of_their_mean_size": 11.6}}}, {"quantity": "activation energy in the easiest direction less the perfect crystal's, in eV", "methods_and_checks": ["r²SCAN forms and saddles in the DFT code, from a learned potential's search, with the other methods as single points on those structures, scaled to their own lattices. They're at 0 K, with one defect in a small periodic cell. Each activation energy counts from the lowest state in its own cell, so a boundary that binds the mover can have a higher one than the crystal and still carry more. H, B, C, N and O were made to travel only as interstitials. This sort missed its lab check, of activation energies in metals. Differences between guests in one metal were off by 0.41 eV, or 148% of their measured size. Differences between metals' self-diffusion were off by 0.50 eV, or 54% of their measured size. Most guests' measurements are of the triple product, which includes segregation, and were compared with the route's top over the guest in the perfect crystal. The median of three of our higher-energy boundaries stood for a polycrystal. Each was taken in its easiest direction, though a real polycrystal needs the harder ones too."], "members": [{"member": "Cu (fcc)", "r²SCAN": 0.89, "PBEsol": 0.96, "RPBE": 0.82}, {"member": "Rh (fcc)", "r²SCAN": 0.44, "PBEsol": 0.12, "RPBE": 0.38}, {"member": "Ir (fcc)", "r²SCAN": 1.52, "PBEsol": 1.01, "RPBE": 1.31}], "agreement": {"margin": 0.05, "all methods": {"on_each_member's_sign": {"agree": 3, "disagree": 0}, "on_each_pair's_order": {"agree": 2, "disagree": 0, "too_close_to_tell": 1}}, "PBEsol against r²SCAN": {"on_each_member's_sign": {"agree": 3, "disagree": 0}, "on_each_pair's_order": {"agree": 2, "disagree": 0, "too_close_to_tell": 1}, "mean_difference": -0.253, "mean_absolute_difference_as_percent_of_the_mean_size": 31.6, "mean_absolute_difference_in_changes_between_members_as_percent_of_their_mean_size": 53.7}, "RPBE against r²SCAN": {"on_each_member's_sign": {"agree": 3, "disagree": 0}, "on_each_pair's_order": {"agree": 3, "disagree": 0}, "mean_difference": -0.113, "mean_absolute_difference_as_percent_of_the_mean_size": 11.9, "mean_absolute_difference_in_changes_between_members_as_percent_of_their_mean_size": 13.9}}}, {"quantity": "activation energy of that mover's dilute flux in the easiest direction less the perfect crystal's, in eV (with the segregation energy counted)", "methods_and_checks": ["r²SCAN forms and saddles in the DFT code, from a learned potential's search, with the other methods as single points on those structures, scaled to their own lattices. They're at 0 K, with one defect in a small periodic cell. Each activation energy counts from the lowest state in its own cell, so a boundary that binds the mover can have a higher one than the crystal and still carry more. H, B, C, N and O were made to travel only as interstitials. This sort missed its lab check, of activation energies in metals. Differences between guests in one metal were off by 0.41 eV, or 148% of their measured size. Differences between metals' self-diffusion were off by 0.50 eV, or 54% of their measured size. Most guests' measurements are of the triple product, which includes segregation, and were compared with the route's top over the guest in the perfect crystal. The median of three of our higher-energy boundaries stood for a polycrystal. Each was taken in its easiest direction, though a real polycrystal needs the harder ones too."], "members": [{"member": "Cu (fcc)", "r²SCAN": -1.04, "PBEsol": -1.0, "RPBE": -0.89}, {"member": "Rh (fcc)", "r²SCAN": -1.31, "PBEsol": -1.44, "RPBE": -1.21}, {"member": "Ir (fcc)", "r²SCAN": -1.53, "PBEsol": -1.65, "RPBE": -1.42}], "agreement": {"margin": 0.05, "all methods": {"on_each_member's_sign": {"agree": 3, "disagree": 0}, "on_each_pair's_order": {"agree": 3, "disagree": 0}}, "PBEsol against r²SCAN": {"on_each_member's_sign": {"agree": 3, "disagree": 0}, "on_each_pair's_order": {"agree": 3, "disagree": 0}, "mean_difference": -0.07, "mean_absolute_difference_as_percent_of_the_mean_size": 7.5, "mean_absolute_difference_in_changes_between_members_as_percent_of_their_mean_size": 34.7}, "RPBE against r²SCAN": {"on_each_member's_sign": {"agree": 3, "disagree": 0}, "on_each_pair's_order": {"agree": 3, "disagree": 0}, "mean_difference": 0.12, "mean_absolute_difference_as_percent_of_the_mean_size": 9.3, "mean_absolute_difference_in_changes_between_members_as_percent_of_their_mean_size": 10.2}}}]}